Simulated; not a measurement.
{"formula": "Ti4Mn3Cu", "space_group": "P4/mmm", "property": "plasma frequency and Fermi velocity", "method": {"name": "r²SCAN", "program": "The DFT code and BoltzTraP2 26.3.1", "known_error": "In our tests on 28 metals, its plasma frequencies missed the measured ones by 13% in the median and were mostly too high, most of all in the magnets Fe and FeSn, at 1.7 and 2.6 times the measured."}, "notes": ["BoltzTraP2 interpolated the bands from 459 irreducible k-points. The sums over the Fermi surface are at 300 K, without spin–orbit coupling. The plasma frequency is Drude's, unscreened. All electrons are taken to have one mean free path λ, which isn't calculated. Correlations that make electrons heavier are left out.", "These are the figures of the magnetic order that is given, and can change much with that order.", "The remaining notes are on the crystal's structure and ground state.", "r²SCAN can give a metal moments that are too large, or that the real one lacks, and can choose the wrong order."], "caution": "The crystal's structure or ground state is in some doubt; see the notes after the results.", "values": {"plasma_frequency_eV": 3.69, "rms_fermi_velocity_1e5_m_per_s": 2.95, "resistivity_times_mean_free_path_1e-16_ohm_m2": 11.7, "lowest_plasma_frequency_eV": 3.36, "highest_plasma_frequency_eV": 3.85, "resistivity_times_mean_free_path_along_best_axis_1e-16_ohm_m2": 10.4, "resistivity_times_mean_free_path_along_worst_axis_1e-16_ohm_m2": 15.8, "spin_polarisation_of_current_percent": -3}, "structure": {"cell": {"a": 3.009, "c": 12.181}, "sites": [["Ti", "2g", 0, 0, 0.134], ["Ti", "2g", 0, 0, 0.3671], ["Mn", "1c", 0.5, 0.5, 0], ["Mn", "2h", 0.5, 0.5, 0.2538], ["Cu", "1d", 0.5, 0.5, 0.5]], "relaxed_in": "r²SCAN", "starting_structure": "a guess, made by putting other elements into another crystal's structure, and relaxing or resizing it with learned potentials"}, "ground_state": {"method": "r²SCAN", "program": "dft", "energy_above_hull_meV_per_atom": 9, "magnetic_order": "ferrimagnetic", "kind_of_order_is_decided_in_this_method": false}, "notes_on_the_results": {"notes": ["The plasma frequency is 3.85 eV in the ab plane and 3.36 along c, with a root mean square of 3.69.", "The resistivity times λ is 10.4 × 10⁻¹⁶ Ω m² in the ab plane and 15.8 along c, with a harmonic mean of 11.7.", "The mean plasma frequency is 2.58 eV for the majority spin and 2.65 eV for the minority spin, which add in squares. In these sums the two spins have 0.30 and 0.53 states per eV and atom, with root-mean-square velocities of 3.44 and 2.64 × 10⁵ m/s. With one relaxation time, the current's spin polarisation is 3%, in favour of the minority spin.", "The remaining notes are on the crystal's structure and ground state.", "The magnetic order is undecided, since the lowest states are too close to rank with confidence."]}, "run_times": {"this_property": ["r²SCAN single point with band energies, 5 runs (8 atoms, 768 k-points, spin-polarised): from 12 s (bands at 84 k-points) to 22 s (bands at 320 k-points) on 16 vCPUs (AMD EPYC), summing to 90 s.", "BoltzTraP2, band interpolation and Boltzmann transport, 3 runs (8 atoms): from 6 s (15 bands, 84 irreducible k-points) to 8 s (16 bands, 459 irreducible k-points) on 4 vCPUs (Intel Xeon), summing to 21 s.", "Together these used 25 vCPU-minutes."]}}